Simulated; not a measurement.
{"property": "structure and energy of a dislocation's core", "host": "ZnS", "host_structure": "zinc-blende", "dislocation": "perfect screw dislocation", "burgers_vector": "1/2⟨110⟩, 3.81 Å long", "line": "⟨110⟩", "form": "shuffle set, in the middle of a six-membered ring (rings as seen along the line)", "series": "The perfect screw dislocation by host and by form, and the dislocations of ZnS.", "cell": "A periodic cell of 288 atoms, 7.6 Å long along the line, has two straight dislocations of opposite sign. Each lies 19 Å from the nearest other, and the cell was strained to cancel its mean stress, except along the line. They were begun undissociated, and the cell is too small for widely split partials.", "method": "Plane-wave PAW DFT, at 0 K, with no vibrations or spin–orbit coupling. Every run has a cutoff of 330 eV (the middle of its fade, and below the program's default for many elements) and Gaussian smearing of 0.01 eV. r²SCAN relaxed the structures, at its own lattice. The values in HSE06 and a dielectric-dependent r²SCAN hybrid (18.4% exact exchange, which is 1/ε∞ in r²SCAN) are single points on those. Each supercell's energy follows the DFT code's search for lower electronic states, magnetic ones included. Forces are under 0.005 eV/Å on a 1×1×2 k-mesh that is shifted by a quarter step. The final energies and bands are on Γ-centred meshes, of 1×1×6 in r²SCAN, and 1×1×4 in HSE06 and the dielectric-dependent r²SCAN hybrid.", "search": "Classical potentials, fitted to other crystals of this sort or to this one, relaxed 7580 starts from elasticity, some after heating. DFT relaxed 2 of their low or well-known forms. The learned potential PET-MAD then relaxed 320 random leaps from the lowest, and DFT relaxed 1 of its other forms. Only neutral, stoichiometric cells of this period were tried.", "definition": "Energies are for each Å of one dislocation, as the mean of the two. The excess is over the same atoms in the perfect crystal, and depends on this cell. The core's energy is that less the array's anisotropic elastic energy, such that a lone dipole of width d along x has 2 E_core + 2 K ln(d/b). So it depends on the choice of b as the core's radius. The excess volume is the cell's over the crystal's for the same atoms, at the crystal's length along the line. Forms are compared by the core's energy, with r²SCAN's elastic energies in every method.", "known_errors": "This kind of calculation missed its check against measurements. Only 4 of 11 HSE06 level depths were within a factor of 1.5 (median error 61%), and those of partials in CdTe, ZnSe and GaN, which charge each other in these cells, were 680–850% too deep. r²SCAN matched 9 of 11 imaged forms, no better than guessing, missing AlN's edge and GaN's mixed core. Two spacings in CdTe were 1% and 11% too wide. Energies and bond lengths are unchecked. For the lowest forms of 12 partials and Lomer dislocations, a cell with 1.8 times the atoms changed the core's energy by 0.005 eV/Å (2%) on average, and the array's HSE06 gap by 0.05 eV (5%). Split and metallic cores can change several times as much. In 19 random cases, twice as many leaps from another seed found a lower form twice, by up to 0.015 eV/Å (4%), and once missed the first search's, by 0.07 eV/Å (12%). In 58 tests of r²SCAN, PBEsol and RPBE on small cells, these settings gave forces within 0.5% of those at 600 eV with the default cores.", "excess_energy_eV_per_ang": {"r²SCAN": 0.608, "HSE06": 0.588, "dielectric-dependent r²SCAN hybrid": 0.616}, "agreement": "They span 0.028 eV/Å, or 5% of their mean size.", "in_r²SCAN": {"core_energy_eV_per_ang": 0.34, "elastic_energy_eV_per_ang": 0.269, "prefactor_K_eV_per_ang": 0.237, "excess_volume_ang3_per_ang": 0.4, "crystal": {"lattice_ang": {"a": 5.39}, "stiffness_GPa": {"C11": 107, "C12": 64, "C44": 50}}}, "forms": {"energy_over_r²SCAN's_lowest_form_eV_per_ang": {"shuffle set, in the middle of a six-membered ring (rings as seen along the line)": {"r²SCAN": 0.0, "HSE06": 0.0, "dielectric-dependent r²SCAN hybrid": 0.0}, "another bonding, which relaxed from the start 'glide set, reconstructed with a double period'": {"r²SCAN": 0.006, "HSE06": 0.003, "dielectric-dependent r²SCAN hybrid": 0.009}}, "agreement": "No method puts another form more than 0.005 eV/Å below r²SCAN's lowest."}, "Kohn_Sham_levels": {"about": "In eV above the perfect crystal's valence edge, as the potential at the atoms farthest from the cores places it, and at the mesh's k-points. They include the shifts from the array's strain. Where has_gap is false, bands overlap or are partly filled. bands has up to four filled and four empty ones that reach into the gap (in a magnetic cell each is one spin's), each as its lowest and highest level, its filling, and at its end nearest mid-gap its shares within 2.3 bonds of each core (where an even spread gives 0.12).", "r²SCAN": {"crystal's_gap": 2.71, "highest_filled_level": 0.12, "lowest_empty_level": 2.52, "has_gap": true}, "HSE06": {"crystal's_gap": 3.38, "highest_filled_level": 0.13, "lowest_empty_level": 3.19, "has_gap": true, "bands": [[-0.19, 0.06, 1.0, 0.15, 0.15], [-0.19, 0.13, 1.0, 0.13, 0.13], [3.19, 4.55, 0.0, 0.19, 0.19]]}, "dielectric-dependent r²SCAN hybrid": {"crystal's_gap": 3.95, "highest_filled_level": 0.13, "lowest_empty_level": 3.75, "has_gap": true}}, "structure_in_r²SCAN": {"about": "z is along the line, and y normal to {111}. The atoms nearest to a core are given as element, x, y and z in Å from its middle, and Löwdin charge in e (less the cell's mean). Atoms count as bonded within 1.2 times the crystal's bond, and like ones that share no unlike neighbour within 1.22 times their covalent radii's sum and 1.4 bonds (1.5 if both lack a neighbour).", "cell_ang": [[20.13, -18.64, 1.91], [19.59, 18.64, -1.91], [0.0, 0.0, 7.62]], "one of the two cores": {"period_ang": 3.81, "in_7.62_ang_of_line": {"rings_of_3_4_5_or_7_atoms": {}, "atoms_without_their_four_usual_neighbours": {}}, "shortest_and_longest_bonds_ang": {"Zn–S": [2.28, 2.53]}, "least_and_greatest_bond_angle_deg": [91, 132], "least_and_greatest_Voronoi_volume_percent_over_the_crystal's": [-2.6, 1.0], "atoms": ["Zn 1.38 -0.91 1.51 1.18", "Zn 1.38 -0.91 5.32 1.18", "S -0.73 -1.60 4.36 -1.19", "S -0.73 -1.60 0.54 -1.19", "S 1.26 1.31 6.31 -1.19", "S 1.26 1.31 2.50 -1.19", "Zn -1.95 -0.79 6.11 1.19", "Zn -1.95 -0.79 2.30 1.19", "Zn 0.09 2.19 4.56 1.19", "Zn 0.09 2.19 0.75 1.19", "S -2.07 1.48 5.31 -1.22", "S -2.07 1.48 1.50 -1.22", "S 2.54 -1.73 7.22 -1.18", "S 2.54 -1.72 3.41 -1.18", "Zn -3.20 2.28 7.21 1.20", "Zn -3.20 2.28 3.40 1.20", "Zn -0.75 -3.93 4.59 1.19", "Zn -0.75 -3.93 0.78 1.19", "Zn 3.44 2.14 6.10 1.19", "Zn 3.44 2.14 2.29 1.19", "S -4.12 -1.62 2.23 -1.19", "S -4.12 -1.62 6.04 -1.19"]}}, "run_times": ["r²SCAN relaxations of a clean dipole's atoms and cell, in the DFT code, 2 runs (288 atoms): 555 to 562 s each on 16 vCPUs (AMD EPYC).", "r²SCAN single point of a clean dipole, with a search for lower electronic states, in the DFT code (288 atoms): 22 s on one H200.", "HSE06 single point of a clean dipole, with a search for lower electronic states, in the DFT code (288 atoms): 47 s on one H200.", "dielectric-dependent r²SCAN hybrid single point of a clean dipole, with a search for lower electronic states, in the DFT code (288 atoms): 63 s on one H200.", "a search for other forms of the cores, with the learned potential PET-MAD, 2 runs (288 atoms): 345 to 554 s each on 16 vCPUs (AMD EPYC, Intel Xeon).", "r²SCAN single point of the perfect supercell, with a search for lower electronic states, in the DFT code (288 atoms): 19 s on one H100.", "HSE06 single point of the perfect supercell, with a search for lower electronic states, in the DFT code (288 atoms): 36 s on one H200.", "dielectric-dependent r²SCAN hybrid single point of the perfect supercell, with a search for lower electronic states, in the DFT code (288 atoms): 47 s on one H200."]}